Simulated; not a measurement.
{"series": "Adsorption of the β-diketones on β-Si₃N₄(0001) with 6.0 F and 6.0 NH per nm²", "what_changes": "the end groups", "about": "These values are gathered from the members' own records, and the series may have further members that aren't given here. A pair of members is compared in the methods that have both. The methods disagree on it if two put it in opposite orders, each by more than any stated margin, and it's otherwise too close to tell if one is within that margin. Signs are counted likewise. A percentage is null where the mean size is within the margin. Agreement between methods doesn't show that they're right.", "quantities": [{"quantity": "adsorption energy, in eV", "methods_and_checks": ["Plane-wave PAW DFT, with one adsorbate in a periodic slab's cell. A learned potential proposed the poses, r²SCAN+rVV10 relaxed the best, and the other functionals took its lowest structure, which they relaxed again on metals and left as it was elsewhere, so another form may be lower in them. Each value is for the lowest structure found in which the adsorbate stays whole, counted from the clean slab and the free adsorbate, and is negative for binding. A member that reacted in every start, or in effect in its lowest structure, is missing. Reactions weren't searched for and no barrier was calculated, so a member with no remark on a lower product may be only metastable too. Members can also differ in their cell, as each one's coverage shows, and unlike surfaces in their slab's thickness and in how fully they're ended."], "members": [{"member": "Hacac", "note": "0.7 per nm²; no bond to the surface; its class is unchecked against measurements", "r²SCAN+rVV10": -0.62, "rev-vdW-DF2": -0.49, "RPBE-D3": -0.53, "HSE06-D3": -0.58, "ωB97M-V": -0.66}, {"member": "Hhfac", "note": "0.7 per nm²; hydrogen-bonded; its class is unchecked against measurements", "r²SCAN+rVV10": -0.64, "rev-vdW-DF2": -0.48, "RPBE-D3": -0.43, "HSE06-D3": -0.51, "ωB97M-V": -0.63}, {"member": "Hthd", "note": "0.7 per nm²; hydrogen-bonded; its class is unchecked against measurements", "r²SCAN+rVV10": -0.77, "rev-vdW-DF2": -0.63, "RPBE-D3": -0.64, "HSE06-D3": -0.75, "ωB97M-V": -0.8}], "agreement": {"margin": 0.05, "all methods": {"on_each_member's_sign": {"agree": 3, "disagree": 0}, "on_each_pair's_order": {"agree": 2, "disagree": 0, "too_close_to_tell": 1}}, "rev-vdW-DF2 against r²SCAN+rVV10": {"on_each_member's_sign": {"agree": 3, "disagree": 0}, "on_each_pair's_order": {"agree": 2, "disagree": 0, "too_close_to_tell": 1}, "mean_difference": 0.143, "mean_absolute_difference_as_percent_of_the_mean_size": 21.2, "mean_absolute_difference_in_changes_between_members_as_percent_of_their_mean_size": 20.0}, "RPBE-D3 against r²SCAN+rVV10": {"on_each_member's_sign": {"agree": 3, "disagree": 0}, "on_each_pair's_order": {"agree": 2, "disagree": 0, "too_close_to_tell": 1}, "mean_difference": 0.143, "mean_absolute_difference_as_percent_of_the_mean_size": 21.2, "mean_absolute_difference_in_changes_between_members_as_percent_of_their_mean_size": 80.0}, "HSE06-D3 against r²SCAN+rVV10": {"on_each_member's_sign": {"agree": 3, "disagree": 0}, "on_each_pair's_order": {"agree": 2, "disagree": 0, "too_close_to_tell": 1}, "mean_difference": 0.0633, "mean_absolute_difference_as_percent_of_the_mean_size": 9.4, "mean_absolute_difference_in_changes_between_members_as_percent_of_their_mean_size": 73.3}, "ωB97M-V against r²SCAN+rVV10": {"on_each_member's_sign": {"agree": 3, "disagree": 0}, "on_each_pair's_order": {"agree": 2, "disagree": 0, "too_close_to_tell": 1}, "mean_difference": -0.02, "mean_absolute_difference_as_percent_of_the_mean_size": 3.9, "mean_absolute_difference_in_changes_between_members_as_percent_of_their_mean_size": 33.3}}}]}